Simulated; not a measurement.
{"formula": "Zr3Mn2Rh", "space_group": "P4/mmm", "property": "Bader charges", "method": {"name": "r²SCAN, with Bader's analysis of the density", "program": "our DFT code", "known_error": "In our tests on over 100 crystals, our DFT code's and VASP's mean charges of an element differed by 0.01 e in the median, and by about 0.3 e at most, in perchlorates, where our DFT code's match a calculation with all the electrons."}, "notes": ["Sites are numbered by element in the order of the structure's list, and are given only where an element's atoms differ by 0.05 e or more.", "A Bader charge is not an oxidation state: in a salt it's usually smaller, and in an alloy it also counts how the atoms share the space.", "Our own script averages the atoms' charges, and gives any maximum of the density on a bond between two like atoms of a non-metal or metalloid to those atoms.", "Electrons between the atoms, as in an electride, count as an atom's unless the density has a maximum there.", "The remaining notes are on the crystal's structure and ground state.", "r²SCAN can give a metal moments that are too large, or that the real one lacks, and can choose the wrong order.", "r²SCAN's large moments on Mn made several metals' volumes over 5% too large in our tests."], "caution": "The crystal's structure or ground state is in some doubt; see the notes after the results.", "structure": {"cell": {"a": 3.256, "c": 10.367}, "sites": [["Zr", "1a", 0, 0, 0], ["Zr", "2g", 0, 0, 0.3404], ["Mn", "2h", 0.5, 0.5, 0.1762], ["Rh", "1d", 0.5, 0.5, 0.5]], "relaxed_in": "r²SCAN", "starting_structure": "a guess, made by putting other elements into a known structure and scaling its cell"}, "values": {"mean_charges_e": {"Zr": 1.14, "Mn": -0.89, "Rh": -1.64}, "charges_of_unlike_sites_e": {"Zr1": 0.96, "Zr2": 1.22}, "mean_basin_volumes_Å3": {"Zr": 16.0, "Mn": 19.9, "Rh": 22.2}}, "ground_state": {"method": "r²SCAN", "program": "our DFT code", "energy_above_hull_meV_per_atom": 88, "magnetic_order": "antiferromagnetic", "kind_of_order_is_decided_in_this_method": false}, "notes_on_the_results": {"notes": ["The remaining notes are on the crystal's structure and ground state.", "The magnetic order is undecided, since the lowest states are too close to rank with confidence."]}, "run_times": {"this_property": ["Our DFT code, r²SCAN single point with Bader charges (12 atoms, 484 k-points, spin-polarised): 25 s on 16 vCPUs (AMD EPYC)."]}}